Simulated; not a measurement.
{"reaction": "Rh(CH2CHCH2)(CO)2 + PH3 → RhH(CH2CHCH2)(PH2)(CO)2", "what": "Oxidative addition in the gas: the metal inserts into the P–H bond of PH3.", "abbreviations": {"CH2CHCH2": "allyl"}, "about": "One reaction of two uncharged molecules in the gas. The first is a precursor for atomic layer or chemical vapour deposition, a fragment of one or the product of its earlier exchanges, and the other a co-reactant, etchant, by-product or radical that it may meet. Such reactions run where doses overlap, and are only analogues of those on a surface. The reaction was listed by rule, so the same pair may react faster in another way, and its molecules may never have been made. Each is taken as a monomer, though some, such as BH3 and many of Al's, dimerise. Formulas show which atoms are joined, and no multiple bonds.", "method": {"program": "PySCF 2.15.1, in Gaussian basis sets with density fitting. Elements beyond Kr have scalar-relativistic core potentials, and lighter ones no relativity.", "search": "The learned potential OrbMol-v2 searched each molecule's shapes, conformers and spins. It sought the path from random guesses with the bonds half made, and by drawing the free molecules together, and followed each saddle down on both sides. Isomers of one complex are taken to interconvert freely.", "structures": "The lowest few forms of each molecule and the lowest path's saddles were relaxed in ωB97X-D3(BJ), in def2-TZVP with def2-SVP on C and H. So were that path's intermediates, and the reactants' complex and the deepest one where the potential binds them by over 34 kJ/mol, in one whole spin. That functional also gave the harmonic vibrations (by finite differences), the dipoles, the Mayer bond orders and the Hirshfeld charges, whose free atoms are spherical, spin-restricted Hartree–Fock ones.", "energies": "Single points on those structures in def2-TZVPD, with no counterpoise correction. ωB97M-V is the main method, and each molecule has the spin that is lowest in it. Open shells are unrestricted, and so is a singlet saddle, pair's complex or molecule with a partly filled d shell, where ωB97X-D3(BJ) finds that lower. Those states were tested for stability only in that functional, from which the others start. The d⁰ molecules of Cr, Ru and Os were tested too, unless a doubt says otherwise, but are taken as open shells only where all four functionals prefer that by 8 kJ/mol or more, since exact exchange favours it. Other singlet molecules are restricted and untested. r²SCAN has no exact exchange, and usually puts barriers too low. Spin–orbit coupling is left out, but for the levels of free O, OH and halogen atoms, which are from separate first-order PBE0 runs in our DFT code.", "CCSD(T)": "On restricted Hartree–Fock orbitals with a frozen core, in def2-TZVPP, plus MP2's change on going to def2-QZVPP. It isn't extrapolated to a complete basis. Transition metals' outer s and p shells, and the d shells of Ga to Br and In to I, are correlated in these valence bases with no counterpoise correction, which overbinds their saddles and complexes (by up to 26 kJ/mol, or 39%, in a few tests in MP2).", "thermal_terms": "Ideal gases at 1 bar, of rigid rotors with unscaled harmonic vibrations, each in one conformer. The entropy of modes under about 100 cm⁻¹ is damped by Grimme's formula. All the methods share these terms.", "rates": "Transition-state theory from the free reactants over each saddle, with Eckart's tunnelling. That is in series with their meeting, as hard spheres 5 Å across, and with the products' parting, by detailed balance with such a meeting (or for a single product, with its falling apart at kT/h). They're forward rates, in the limit of high pressure, with any complex in a steady state. An error of 10 kJ/mol changes one eightfold at 300 °C. The shared entropies' error can be tenfold too, and isn't in the spread."}, "known_errors": ["Against measurements on small molecules, ωB97M-V missed three of our five marks. Its reaction enthalpies are off by 7 kJ/mol on average (8%) in 27 cases with no transition metal, which passed, and by 20 (24%) in 14 with one, which missed. Its 16 rates of abstraction are off threefold on average, which passed. Its 12 other rates are off twentyfold, and their changes between like cases by 106%, which missed. The worst are its only two of transition metals: Ti(NMe2)4 with NH3 is ten million times too slow, for no known reason, and Fe(CO)4 with H2, which changes spin, 20,000 times too fast. Its 20 activation energies are off by 7 kJ/mol (42%), which missed. In that order CCSD(T), which lacks that Ti case, is off by 6%, 16%, elevenfold, eightfold and 21%. Four more cases have no calculated rate. Nearly all the rates are of silanes and germanes, and none is of Mo, W, Ru, Rh or Ir, nor of an exchange between centres, a silylation, an addition to an oxo or a transfer of O.", "In 47 random cases with a rate, most of them small, a separate search from other random starts gave one over ten times higher in 1 (2%), by 300,000 times, and over ten times lower in 2.", "DFT refines only the potential's lowest saddle for a stage, unless that fails. "], "molecules": {"Rh(CH2CHCH2)(CO)2": {"spin": "singlet", "charges_e": ["Rh +0.16"], "dipole_D": 2.03, "symmetry_number": 1}, "PH3": {"spin": "singlet", "reacting_bonds": ["P–H 1.42 Å, order 0.98"], "charges_e": ["P +0.02"], "dipole_D": 0.72, "symmetry_number": 3}, "RhH(CH2CHCH2)(PH2)(CO)2": {"spin": "singlet", "reacting_bonds": ["Rh–P 2.38 Å, order 0.89", "Rh–H 1.57 Å, order 0.80"], "charges_e": ["Rh +0.27"], "dipole_D": 3.23, "symmetry_number": 1}}, "the_parted_bond_in_the_product": "P–H 2.55 Å, order 0.08", "reaction_enthalpy_at_298_K_kJ_mol": {"ωB97M-V": 19.6, "PW6B95-D3(BJ)": 30.4, "PBE0-D3(BJ)": 17.6, "r²SCAN-D4": 10.6, "CCSD(T)": 16.7, "range": "19.8 kJ/mol, 104% of their mean size", "signs": "agree"}, "of_which_zero_point_kJ_mol": 9.3, "reaction_entropy_at_298_K_J_mol_K": -151.1, "ωB97M-V_reaction_free_energy_at_1_bar_kJ_mol": {"100 °C": 76.2, "200 °C": 91.5, "300 °C": 106.6, "400 °C": 121.5}, "paths": [{"whole_spin": "singlet", "tries": 208, "path": "The lowest found. A lower one may exist.", "stages": [{"saddle_between": "the reactants' complex and an intermediate with both the old and the new bonds, by descents in DFT", "imaginary_mode_cm-1": "43i", "enthalpy_over_the_free_reactants_at_298_K_kJ_mol": {"ωB97M-V": 39.0, "PW6B95-D3(BJ)": 43.6, "PBE0-D3(BJ)": 32.8, "r²SCAN-D4": 29.2, "CCSD(T)": 34.9, "range": "14.4 kJ/mol, 40% of their mean size", "signs": "agree"}, "of_which_zero_point_kJ_mol": 4.4, "entropy_at_298_K_J_mol_K": -150.4, "parting": ["P–H 1.50 Å, order 0.74"], "forming": ["Rh–P 2.61 Å, order 0.39", "Rh–H 1.86 Å, order 0.24"], "charge_on_the_first_reactants_atoms_e": 0.04, "structure_Å": "Rh 0.00 0.00 0.00; C 1.49 -0.26 1.64; H 2.00 0.71 1.63; H 1.16 -0.62 2.61; C 1.70 -1.18 0.59; H 1.49 -2.24 0.74; C 1.92 -0.65 -0.72; H 1.96 -1.36 -1.56; H 2.56 0.23 -0.84; C 0.07 1.64 -1.05; O 0.17 2.60 -1.65; C -1.42 0.49 1.17; O -2.25 0.80 1.89; P -1.26 -1.57 -1.67; H -0.72 -1.69 -0.27; H -0.43 -2.67 -2.03; H -2.32 -2.39 -1.22"}], "lowest_complexes_found": [{"what": "the reactants' complex", "enthalpy_over_the_free_reactants_at_298_K_kJ_mol": {"ωB97M-V": -36.4, "PW6B95-D3(BJ)": -31.0, "PBE0-D3(BJ)": -46.5, "r²SCAN-D4": -48.7, "range": "17.7 kJ/mol, 44% of their mean size", "signs": "agree"}, "entropy_at_298_K_J_mol_K": -150.2, "parting": ["P–H 1.42 Å, order 0.95"], "forming": ["Rh–P 2.35 Å, order 0.68", "Rh–H 3.26 Å, order 0.00"], "charge_on_the_first_reactants_atoms_e": -0.09}]}], "rates": {"°C": [100, 200, 300, 400], "log10_rate_constant_cm3_per_molecule_and_s": {"ωB97M-V": [-19.8, -18.5, -17.6, -16.9], "PW6B95-D3(BJ)": [-20.4, -19.0, -18.0, -17.3], "PBE0-D3(BJ)": [-18.9, -17.8, -17.0, -16.5], "r²SCAN-D4": [-18.4, -17.4, -16.7, -16.2], "CCSD(T)": [-19.2, -18.0, -17.2, -16.6], "range": [2.0, 1.6, 1.3, 1.1]}, "ωB97M-V_log10_chance_per_collision": [-10.4, -9.1, -8.3, -7.7], "ωB97M-V_limited_at_300_°C_by": "a saddle", "ωB97M-V_tunnelling_factor_at_the_highest_saddle": [1.0, 1.0, 1.0, 1.0]}, "doubts": ["A single product has to lose its energy in collisions, so at a reactor's low pressure the rate can be far lower, or the product may fall apart in another way.", "Some of these results are doubtful; see the notes after them."], "notes_on_the_results": {"doubts": ["In ωB97X-D3(BJ) RhH(CH2CHCH2)(PH2)(CO)2 has a singlet form at least 66 kJ/mol lower, in which a new C–H bond has formed and a ligand has left the Rh, so it may not last.", "In DFT the singlet path stops at an intermediate, and the rest of the way wasn't followed, so a higher saddle may have been missed."]}, "run_times": ["search over shapes, conformers and spins, with the learned potential OrbMol-v2, 3 runs (4 to 17 atoms): 14 to 69 s each on 4 vCPUs (AMD EPYC, Intel Xeon).", "ωB97X-D3(BJ) relaxations and vibrations, and single points in four functionals, in PySCF, 2 runs (13 to 17 atoms): 844 to 2,336 s each on 8 vCPUs (AMD EPYC, Intel Xeon).", "ωB97X-D3(BJ) relaxations and vibrations, and single points in four functionals, in PySCF (4 atoms): 21 s on 4 vCPUs (AMD EPYC).", "search for a reaction's path, with the learned potential OrbMol-v2, 2 runs (17 atoms): 849 to 1,078 s each on 16 vCPUs (AMD EPYC).", "ωB97X-D3(BJ) saddle search and vibrations, and single points in four functionals, in PySCF (17 atoms): 4,227 s on 8 vCPUs (AMD EPYC).", "ωB97X-D3(BJ) relaxation of a complex, its vibrations, and single points in four functionals, in PySCF (17 atoms): 1,651 s on 8 vCPUs (AMD EPYC).", "CCSD(T) in a triple-zeta basis, and MP2 in that and a quadruple-zeta one, in PySCF, 2 runs (17 atoms): 6,177 to 9,585 s each on 32 vCPUs (AMD EPYC).", "CCSD(T) in a triple-zeta basis, and MP2 in that and a quadruple-zeta one, in PySCF (13 atoms): 2,794 s on 16 vCPUs (AMD EPYC).", "CCSD(T) in a triple-zeta basis, and MP2 in that and a quadruple-zeta one, in PySCF (4 atoms): 7 s on 4 vCPUs (AMD EPYC)."]}